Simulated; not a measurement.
{"material": "P-4m2 AlInP₂(112) [zincblende (110)] on R-3m RbTbSe₂(10-11)", "family": "junctions of semiconductors and insulators", "design": {"substrate": "RbTbSe2", "film": "AlInP2", "fit": 1}, "method": "One abrupt interface between two stoichiometric slabs in vacuum, at 0 K, with the film strained to the substrate. Indices are on the axes of each space group's standard setting. Each crystal was relaxed beforehand in r²SCAN+rVV10 in VASP. The learned potential PET-MAD ranked its faces and endings, and with D3 chose the arrangement, and but for magnetic metals and some other magnets set the film's thinning and inner displacements and each slab's far face, which DFT holds as they are. r²SCAN+rVV10 in our DFT code (PAW, 480 eV, dipole correction) relaxed up to 6 Å on each side of the interface, and the same atoms of each slab alone, for up to three pairs of endings. The values are those of the pair with the highest work of separation less the cost of its two cuts, which is the potential's less what the bare slabs gain in DFT. Band edges are those of the unstrained bulk crystals in HSE06, plus any spin–orbit shift from r²SCAN in VASP, lined up by the atoms' potentials in each slab's middle, and followed to the interface along any field there.", "check_against_measurements": {"summary": "The valence offsets were compared with published measurements on 103 pairs, whatever face was measured, and the conduction offsets on 40, many of them derived from measured gaps. They were 0.91 and 0.93 eV off (root mean square). Half of the valence offsets were within 0.38 eV, but 19 missed by over 1 eV, and the worst by 3.9 eV. Sorted afterwards, those with a face that is said to be made neutral by a partly filled plane, or with a warning of a field, did no better than predicting no change, and those with a gap of over 6 eV were about 1.2 eV off. The work and the dipole are unchecked. About a fifth of the library was added after this comparison: most of its magnets, ordered alloys and semimetals, every crystal of over 24 atoms, and those with Pr, Nd or a noble gas.", "properties": {"valence offset": {"bar": "missed, with a mean error in a change of 0.92 eV, against a bar of 0.35 and 1.76 for predicting no change", "least_change_taken_as_resolved": "0.95 eV"}, "conduction offset": {"bar": "missed, with a mean error in a change of 0.70 eV, against a bar of 0.35 and 1.42 for predicting no change", "least_change_taken_as_resolved": "0.95 eV"}}}, "known_limit": "Where our DFT code holds a lanthanide's 4f shell in the core, it uses pslibrary's PAW files with an added f projector. That projector was set by agreement with VASP, so a repeat in VASP isn't wholly independent.", "warnings": ["The 4f electrons of Tb are held in the core, as for a trivalent atom, by pslibrary's PAW files with an added f projector that was set by agreement with VASP.", "AlInP₂ is a small ordered cell, which stands for a crystal whose mixed atoms are usually disordered. Its gap and band edges may differ from a random one's by a few tenths of an eV.", "Nothing tests how far the two crystals would react in time, or whether this interface could be grown. Other faces, endings or oxygen contents can give very different values."], "caution": "Some of these results are doubtful; see the notes after them.", "substrate": {"formula": "RbTbSe2", "space_group": "R-3m", "lattice_lengths_A": [4.215, 4.215, 23.7], "face": "(10-11)", "cells_in_the_ending": 2, "outer_planes_before_relaxing": "Rb, Se₂ at 0.8 Å, Tb₂ at 1.8 Å, Se₂ at 2.8 Å", "on_the_relaxed_bare_face": "each element's outermost atom lies at a depth of 0.0 Å for Rb, 1.0 Å for Se and 2.2 Å for Tb", "hse06_gap_eV": 2.54, "r2scan_rvv10_gap_without_spin_orbit_coupling_eV": 2.22, "spin_orbit_coupling_included": true, "bare_ionisation_energy_eV": 4.48, "bare_electron_affinity_eV": 1.94}, "film": {"formula": "AlInP2", "space_group": "P-4m2", "lattice_lengths_A": [4.0, 4.0, 5.688], "face": "(112)", "cells_in_the_ending": 1, "outer_planes_before_relaxing": "AlInP₂, AlInP₂ at 2.1 Å", "on_the_relaxed_bare_face": "each element's outermost atom lies at a depth of 0.0 Å for P, 0.6 Å for In and 0.7 Å for Al", "note": "The lattice lengths are the unstrained crystal's, and the bare levels the strained film's.", "hse06_gap_eV": 2.19, "r2scan_rvv10_gap_without_spin_orbit_coupling_eV": 1.84, "spin_orbit_coupling_included": true, "bare_ionisation_energy_eV": 5.82, "bare_electron_affinity_eV": 3.64}, "fit": "3 cells of AlInP₂(112) on 4 of RbTbSe₂(10-11), with [20-1] along [2-31-1], in 134.8 Å² and 188 atoms; the film is strained by +3.9% and −4.7% in the plane and +0.9% along its normal", "values": {"valence_offset_eV": 0.42, "conduction_offset_eV": 0.06, "work_of_separation_J_per_m2": 0.49, "shortest_distance_across_A": 2.42, "interface_dipole_eV": 1.76, "alignment": "between types I and II, as the two conduction edges are nearly level"}, "standard_errors": {}, "definitions": {"valence_offset_eV": "The film's valence edge less the substrate's.", "conduction_offset_eV": "The film's conduction edge less the substrate's.", "work_of_separation_J_per_m2": "The energy to part the interface into two relaxed slabs, with the film still strained.", "shortest_distance_across_A": "The shortest distance between an atom of the substrate and one of the film.", "interface_dipole_eV": "How far joining raises the film's levels against the substrate's, from where a common vacuum level puts them."}, "search": ["the learned potential PET-MAD, with D3's dispersion, relaxed 32 placings, and has a work of separation of 0.53 J/m² for this one", "RbTbSe₂(10-11) is made neutral by a partly filled outer plane, and ends, before relaxing and in 2 cells of its face, in Rb, Se₂ at 0.8 Å, Tb₂ at 1.8 Å, Se₂ at 2.8 Å", "AlInP₂ ends, before relaxing and in one cell of its face, in AlInP₂, AlInP₂ at 2.1 Å", "AlInP₂'s indices are on its ordered cell's axes, and its (112) is the (110) face of its parent zincblende", "the potential has no spin, and was given Y in place of Tb"], "other_endings": [], "bonding": "shortest distance across 2.42 Å (Al–Se, the film's atom first); contacts within 1.17 times their covalent radii and 0.7 Å of both atoms' shortest: Al–Se 1.5 per nm² at 2.42–2.51 Å, In–Se 1.5 per nm² at 2.68–2.72 Å, P–Rb 3.0 per nm² at 2.99–3.51 Å, P–Tb 3.0 per nm² at 3.02–3.42 Å, In–Rb 0.7 per nm² at 3.22 Å, Al–Rb 0.7 per nm² at 3.72 Å", "structure": {"cell_A": [[-6.323, -7.993, 0.0], [10.538, -7.993, 0.0], [0.0, 0.0, 50.4]], "symbols": "Rb Se Se Tb Tb Se Se Rb Rb Se Se Tb Tb Se Se Rb Rb Se Se Tb Tb Se Se Rb Rb Se Se Tb Tb Se Se Rb Rb Se Se Tb Tb Se Se Rb Rb Se Se Tb Tb Se Se Rb Rb Se Se Tb Tb Se Se Rb Rb Se Se Tb Tb Se Se Rb Rb Se Se Tb Tb Se Se Rb Rb Se Se Tb Tb Se Se Rb P In Al P P In Al P P In Al P P In Al P P In Al P P In Al P P In Al P P In Al P P In Al P P In Al P P In Al P P In Al P P In Al P P In Al P P In Al P P In Al P P In Al P P In Al P P In Al P P In Al P P In Al P P In Al P P In Al P P In Al P P In Al P P In Al P P In Al P", "substrate_atoms": 80, "positions_from_the_learned_potential_A": [[8.4, -10.47, 7.25], [-0.02, -0.13, 8.26], [6.35, -8.07, 8.23], [-4.23, -6.74, 9.4], [0.02, -6.69, 9.44], [-2.12, -4.8, 10.14], [4.23, -12.85, 10.2], [0.05, -2.29, 10.91], [6.27, -10.27, 10.89], [-4.2, -7.71, 11.99], [-0.01, -7.72, 12.0], [-2.11, -5.9, 12.85], [4.22, -13.91, 12.86], [-0.0, -4.21, 13.81], [6.32, -12.2, 13.81], [4.22, -9.66, 14.65], [8.43, -9.66, 14.65], [-2.11, -7.12, 15.49], [4.22, -15.11, 15.49], [-0.0, -5.39, 16.46], [-4.22, -5.39, 16.46], [4.22, -11.65, 17.42], [-2.11, -3.65, 17.42], [6.32, -9.1, 18.26], [-0.0, -1.11, 18.26], [0.0, -6.56, 19.1], [-4.22, -6.56, 19.1], [4.21, -12.84, 20.05], [-2.1, -4.86, 20.04], [6.28, -11.14, 21.01], [-0.0, -3.15, 20.95], [8.46, -8.59, 21.69], [4.15, -8.56, 22.13], [4.28, -14.19, 22.61], [-2.06, -6.07, 22.63], [6.25, -12.4, 23.58], [-0.02, -4.24, 23.61], [8.3, -10.67, 24.19], [4.17, -10.75, 24.65], [7.24, -8.02, 24.96], [-0.03, -10.47, 7.25], [2.08, -8.13, 8.26], [-2.08, -8.07, 8.23], [4.2, -6.74, 9.4], [8.45, -6.69, 9.44], [6.31, -4.8, 10.14], [2.12, -4.86, 10.2], [2.16, -10.29, 10.91], [-2.16, -10.27, 10.89], [4.23, -7.71, 11.99], [8.42, -7.72, 12.0], [6.32, -5.9, 12.85], [2.11, -5.92, 12.86], [2.11, -12.2, 13.81], [4.22, -4.21, 13.81], [2.11, -1.67, 14.65], [-0.0, -9.66, 14.65], [6.32, -7.12, 15.49], [2.11, -7.12, 15.49], [2.11, -13.38, 16.46], [4.22, -5.39, 16.46], [2.11, -3.65, 17.42], [-0.0, -11.65, 17.42], [-2.11, -9.1, 18.26], [2.11, -9.1, 18.26], [8.43, -6.56, 19.1], [4.22, -6.56, 19.1], [2.11, -4.87, 20.08], [6.33, -4.84, 20.1], [-2.08, -11.08, 21.12], [2.12, -11.15, 21.12], [0.2, -8.7, 22.57], [-4.18, -8.55, 21.59], [2.12, -5.93, 22.86], [6.24, -6.05, 22.61], [4.07, -4.11, 23.74], [2.21, -12.57, 23.64], [0.1, -11.31, 24.94], [1.79, -2.19, 24.23], [-2.94, -7.61, 25.26], [-2.77, -10.29, 43.15], [6.67, -5.9, 42.48], [1.38, -1.94, 42.42], [-0.05, -3.71, 42.98], [2.34, -5.55, 40.89], [3.92, -3.53, 40.92], [0.1, -4.86, 40.91], [-1.37, -6.78, 40.74], [-0.3, -3.56, 38.93], [2.7, -6.89, 38.77], [6.58, -5.52, 38.81], [-2.58, -10.15, 38.76], [-0.11, -12.19, 36.88], [0.07, -4.86, 36.78], [3.97, -3.5, 36.81], [2.52, -5.45, 36.71], [-2.74, -10.19, 34.86], [6.58, -5.52, 34.76], [2.75, -6.83, 34.79], [-0.11, -3.44, 34.69], [2.37, -5.53, 32.84], [3.96, -3.52, 32.74], [0.12, -4.83, 32.77], [-1.33, -6.77, 32.67], [-0.34, -3.51, 30.84], [2.8, -6.95, 30.86], [6.74, -5.52, 30.8], [-2.63, -10.05, 30.73], [0.02, -12.05, 29.02], [0.03, -5.02, 28.85], [4.06, -3.54, 28.95], [2.51, -5.36, 28.96], [-2.55, -10.7, 26.82], [-0.88, -8.87, 27.35], [2.76, -6.96, 27.34], [-0.02, -3.98, 26.59], [6.36, -12.96, 43.15], [-1.06, -8.57, 42.48], [4.19, -12.59, 42.42], [2.76, -14.37, 42.98], [-5.39, -8.22, 40.89], [-3.81, -6.19, 40.92], [9.24, -7.53, 40.91], [7.77, -9.45, 40.74], [2.51, -14.22, 38.93], [1.3, -1.56, 38.77], [-1.14, -8.19, 38.81], [6.55, -12.81, 38.76], [-1.52, -6.87, 36.88], [9.21, -7.52, 36.78], [-3.76, -6.17, 36.81], [-5.21, -8.11, 36.71], [6.4, -12.86, 34.86], [-1.14, -8.19, 34.76], [1.34, -1.5, 34.79], [2.7, -14.1, 34.69], [-5.36, -8.19, 32.84], [-3.77, -6.18, 32.74], [9.26, -7.49, 32.77], [7.81, -9.44, 32.67], [2.64, -14.24, 30.73], [1.23, -1.48, 30.63], [-1.13, -8.19, 30.82], [6.58, -12.81, 30.56], [-1.6, -6.98, 28.85], [9.27, -7.41, 28.42], [-3.84, -6.26, 28.6], [-5.22, -8.28, 28.33], [6.37, -13.01, 26.6], [-2.4, -3.22, 26.8], [1.5, -2.18, 26.72], [2.63, -13.78, 26.42], [4.96, -7.63, 43.15], [-2.46, -3.24, 42.48], [2.78, -7.26, 42.42], [1.35, -9.04, 42.98], [3.75, -10.88, 40.89], [5.33, -8.86, 40.92], [1.51, -10.19, 40.91], [0.04, -12.11, 40.74], [1.1, -8.89, 38.93], [4.11, -12.22, 38.77], [7.99, -10.85, 38.81], [5.15, -7.48, 38.76], [7.61, -9.53, 36.88], [1.48, -10.19, 36.78], [5.37, -8.83, 36.81], [3.92, -10.78, 36.71], [4.99, -7.53, 34.86], [7.99, -10.85, 34.76], [4.15, -12.16, 34.79], [1.3, -8.77, 34.69], [3.77, -10.86, 32.84], [5.36, -8.85, 32.74], [1.53, -10.16, 32.77], [0.08, -12.1, 32.67], [1.14, -8.86, 30.84], [4.16, -12.16, 30.69], [7.97, -10.78, 30.67], [5.26, -7.43, 30.64], [7.68, -9.47, 28.61], [1.66, -10.08, 28.66], [5.45, -8.65, 28.59], [4.07, -10.65, 28.63], [4.91, -7.3, 26.68], [6.48, -5.24, 26.87], [4.23, -12.03, 26.72], [1.42, -8.64, 26.47]], "relaxed_positions_A": [[8.4, -10.47, 7.25], [-0.02, -0.13, 8.26], [6.35, -8.07, 8.23], [-4.23, -6.74, 9.4], [0.02, -6.69, 9.44], [-2.12, -4.8, 10.14], [4.23, -12.85, 10.2], [0.05, -2.29, 10.91], [6.27, -10.27, 10.89], [-4.2, -7.71, 11.99], [-0.01, -7.72, 12.0], [-2.11, -5.9, 12.85], [4.22, -13.91, 12.86], [0.0, -4.21, 13.81], [6.32, -12.2, 13.81], [4.22, -9.66, 14.65], [8.43, -9.66, 14.65], [-2.11, -7.12, 15.49], [4.22, -15.11, 15.49], [0.0, -5.39, 16.46], [-4.22, -5.39, 16.46], [4.22, -11.65, 17.42], [-2.11, -3.65, 17.42], [6.32, -9.1, 18.26], [0.0, -1.11, 18.26], [0.0, -6.56, 19.1], [-4.22, -6.56, 19.1], [4.21, -12.85, 20.04], [-2.1, -4.85, 20.02], [6.28, -11.12, 21.0], [-0.0, -3.14, 20.96], [8.46, -8.58, 21.68], [4.15, -8.56, 22.14], [4.28, -14.2, 22.61], [-2.06, -6.08, 22.64], [6.25, -12.38, 23.55], [-0.03, -4.26, 23.6], [8.3, -10.65, 24.18], [4.17, -10.75, 24.67], [7.25, -8.01, 24.98], [-0.03, -10.47, 7.25], [2.08, -8.13, 8.26], [-2.08, -8.07, 8.23], [4.2, -6.74, 9.4], [8.45, -6.69, 9.44], [6.31, -4.8, 10.14], [2.12, -4.86, 10.2], [2.16, -10.29, 10.91], [-2.16, -10.27, 10.89], [4.23, -7.71, 11.99], [8.42, -7.72, 12.0], [6.32, -5.9, 12.85], [2.11, -5.92, 12.86], [2.11, -12.2, 13.81], [4.22, -4.21, 13.81], [2.11, -1.67, 14.65], [0.0, -9.66, 14.65], [6.32, -7.12, 15.49], [2.11, -7.12, 15.49], [2.11, -13.38, 16.46], [4.22, -5.39, 16.46], [2.11, -3.65, 17.42], [0.0, -11.65, 17.42], [-2.11, -9.1, 18.26], [2.11, -9.1, 18.26], [8.43, -6.56, 19.1], [4.22, -6.56, 19.1], [2.11, -4.87, 20.07], [6.32, -4.84, 20.07], [-2.07, -11.07, 21.12], [2.12, -11.14, 21.11], [0.18, -8.69, 22.55], [-4.18, -8.55, 21.58], [2.13, -5.95, 22.85], [6.23, -6.04, 22.63], [4.1, -4.12, 23.72], [2.2, -12.55, 23.6], [0.13, -11.26, 24.95], [1.79, -2.2, 24.23], [-2.99, -7.61, 25.26], [-2.76, -10.29, 43.17], [6.68, -5.9, 42.5], [1.39, -1.93, 42.45], [-0.04, -3.71, 43.0], [2.35, -5.55, 40.92], [3.93, -3.53, 40.95], [0.12, -4.86, 40.93], [-1.36, -6.78, 40.76], [-0.29, -3.56, 38.95], [2.71, -6.89, 38.79], [6.59, -5.52, 38.83], [-2.57, -10.15, 38.78], [-0.1, -12.19, 36.91], [0.08, -4.86, 36.81], [3.98, -3.5, 36.83], [2.53, -5.44, 36.74], [-2.73, -10.19, 34.88], [6.59, -5.52, 34.78], [2.76, -6.83, 34.81], [-0.1, -3.44, 34.71], [2.38, -5.52, 32.86], [3.97, -3.52, 32.76], [0.13, -4.83, 32.79], [-1.32, -6.77, 32.69], [-0.33, -3.51, 30.85], [2.81, -6.95, 30.87], [6.74, -5.52, 30.81], [-2.63, -10.04, 30.76], [0.02, -12.04, 29.03], [0.02, -5.02, 28.86], [4.05, -3.53, 28.97], [2.51, -5.35, 28.97], [-2.55, -10.72, 26.82], [-0.89, -8.88, 27.34], [2.76, -6.92, 27.34], [-0.02, -3.99, 26.6], [6.37, -12.96, 43.17], [-1.05, -8.56, 42.5], [4.2, -12.59, 42.45], [2.77, -14.36, 43.0], [-5.38, -8.22, 40.92], [-3.8, -6.19, 40.95], [9.25, -7.52, 40.93], [7.78, -9.45, 40.76], [2.52, -14.22, 38.95], [1.31, -1.56, 38.79], [-1.13, -8.18, 38.83], [6.56, -12.81, 38.78], [-1.51, -6.86, 36.91], [9.22, -7.52, 36.81], [-3.75, -6.17, 36.83], [-5.2, -8.11, 36.74], [6.41, -12.85, 34.88], [-1.13, -8.18, 34.78], [1.35, -1.5, 34.81], [2.71, -14.1, 34.71], [-5.35, -8.19, 32.86], [-3.76, -6.18, 32.76], [9.27, -7.49, 32.79], [7.82, -9.43, 32.69], [2.65, -14.25, 30.75], [1.23, -1.48, 30.64], [-1.12, -8.19, 30.84], [6.59, -12.81, 30.58], [-1.6, -6.99, 28.86], [9.27, -7.41, 28.43], [-3.84, -6.26, 28.62], [-5.21, -8.29, 28.34], [6.36, -13.03, 26.62], [-2.41, -3.22, 26.79], [1.49, -2.19, 26.72], [2.64, -13.79, 26.44], [4.97, -7.63, 43.17], [-2.45, -3.23, 42.5], [2.79, -7.26, 42.45], [1.36, -9.03, 43.0], [3.76, -10.88, 40.92], [5.34, -8.86, 40.95], [1.52, -10.19, 40.93], [0.05, -12.11, 40.76], [1.12, -8.89, 38.95], [4.12, -12.22, 38.79], [8.0, -10.85, 38.83], [5.16, -7.48, 38.78], [7.62, -9.53, 36.91], [1.49, -10.19, 36.81], [5.38, -8.83, 36.83], [3.93, -10.77, 36.74], [5.0, -7.53, 34.88], [8.0, -10.85, 34.78], [4.16, -12.16, 34.81], [1.31, -8.77, 34.71], [3.78, -10.85, 32.86], [5.37, -8.85, 32.76], [1.54, -10.15, 32.79], [0.09, -12.1, 32.69], [1.15, -8.86, 30.85], [4.16, -12.16, 30.71], [7.98, -10.77, 30.68], [5.27, -7.43, 30.66], [7.67, -9.47, 28.62], [1.66, -10.07, 28.67], [5.44, -8.64, 28.59], [4.07, -10.64, 28.64], [4.91, -7.28, 26.69], [6.49, -5.21, 26.85], [4.23, -12.03, 26.72], [1.42, -8.63, 26.5]], "largest_force_eV_per_A": 0.067}, "notes_on_the_results": {"warnings": ["RbTbSe₂'s bare levels, and so the dipole, are those of its partly filled plane, and may be far from a real surface's. So may the line-up, where the crystals hardly bond."]}, "run_times": ["structure search with the learned potential PET-MAD and D3 (188 atoms): 391 s on 16 vCPUs (AMD EPYC).", "r²SCAN+rVV10 potentials and edges of a bulk crystal in our DFT code, 2 runs (4 atoms): 5 to 6 s each on 16 vCPUs (AMD EPYC).", "HSE06 band edges of a bulk crystal in our DFT code (4 atoms): 34 s on 16 vCPUs (AMD EPYC).", "HSE06 band edges of a bulk crystal in our DFT code (4 atoms): 7 s on 16 vCPUs (AMD EPYC).", "r²SCAN+rVV10 relaxation of a slab in our DFT code, 3 runs (80 to 188 atoms): 140 to 328 s each on 16 vCPUs (Intel Xeon).", "r²SCAN+rVV10 single point of a slab in our DFT code, 3 runs (80 to 188 atoms): 66 to 203 s each on 16 vCPUs (Intel Xeon)."]}